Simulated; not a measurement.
{"property": "local vibrational modes of a defect", "host": "4H-SiC", "formula": "SiC", "defect": "Mg on a site of Si paired with an interstitial C", "symbol": "Mg_Si–C_i", "charge": "0", "space_group_of_the_host": "P6_3mc", "series": ["Local modes of an interstitial C paired with another defect, in 4H-SiC", "Local modes of Mg_Si–C_i in 4H-SiC, by charge", "Local modes of Mg_Si–C_i(0) across hosts"], "method": "Every value is calculated by DFT, and not measured, in the plane-wave PAW program VASP 6.6.1, and is in the meta-GGA r²SCAN unless it's under another method's name. The cell has 96 sites, on the lattice of r²SCAN in our DFT code, with one mean-value k-point, a cutoff of 500 eV and the PAW files C_GW_new, Mg and Si. Each run began with a rough one in PBEsol. The form and spin that it starts from were the lowest at this charge in HSE06, in a search of many sites, shapes and spins in our DFT code, on an earlier build, in which this charge is stable for some Fermi levels. That leaves out states whose carrier spreads into the host's bands. Such a search misses a lower form in about 4% of cases. r²SCAN relaxed that start, and moved the light atom (C#1) by ±0.02 Å along three axes. The other force constants began as the perfect supercell's in r²SCAN, with guessed springs for new bonds. Those that a local mode needs were then calculated, by further moves along it, until at least 95% of it lay along calculated moves. That analysis is by our own code. To compare methods, the screened hybrid HSE06 and the GGAs PBEsol and RPBE were each set to relax the defect in that cell, and to move it there along the highest of those modes, up to three (only the highest of a degenerate set), allowing for a small change in their shape. All keep that one lattice. Each method's own would change its values. There is no dispersion term, spin–orbit coupling, temperature or zero-point expansion of the lattice.", "lab_check": "For modes of heavier atoms, r²SCAN passed a check against 45 measured lines in semiconductors, with none in an oxide. It found no mode for one. Its harmonic values of the rest were 2.0% off on average and 9% at worst, and its changes between defects in one host were 8% off, with the right sign in 269 of the 270 that were over 3%. HSE06 was about 2% off, and PBEsol and RPBE 3 to 4% too low. Over both H and heavier atoms, 45 isotope shifts were 4.6% off. Most of the measured lines were read in abstracts, reviews and tables, and no mode in a gap of the host's bands was among them.", "known_error": "In 95 defects in oxides, nitrides and other crystals with wide gaps, a cell of about twice this size changed local modes by 0.5% on average and 2.6% at most, but for one that relaxed otherwise. A 2×2×2 k-mesh changed those of about 120 defects by 0.2% on average and 3% at most. Harder PAW files at 950 eV changed 115 defects' modes by 0.5% on average and 7% at most. Moving every atom changed three defects' by at most 0.2%. A mode near a band's edge can count as local in one cell and not in another, and one can be missed if it's weakly localised, above all in a gap, or if it lies mostly on a displaced neighbour. Under 1,000 cm⁻¹ HSE06's values, which come from its forces, are now and then rough. ", "definitions": "A local mode here lies outside the perfect crystal's phonon bands (over 1% above their top, or in a gap and 2.5% clear of them), and has at least 30% of its kinetic energy on the light atoms and their neighbours. The defect's other atoms may have modes of their own, which are given apart, and only where they were calculated and lie over 2% above the bands. The point group is that of the atoms within about 3 Å of the defect, to 0.05 Å. Modes that it makes degenerate are given as one, at their mean, since the cell's shape and its k-points can split them, and can lower the point group too. Wavenumbers are harmonic unless they're called anharmonic, and are for each element's commonest isotope. Whether a mode shows in infrared absorption or Raman scattering isn't calculated. A light atom's force constants and own wavenumbers are with every other atom held, along its three principal axes, and aren't lines of a spectrum. Its quartiles are those of the wavenumbers among which its kinetic energy along that axis is shared once all atoms move. Inside the host's bands these are rough, since they rest mostly on the perfect crystal's force constants, and are no sharp lines. A small v is a vacancy.", "notes": ["In the search r²SCAN preferred a somewhat different structure, so in r²SCAN this one may be metastable."], "structure_in_r²SCAN": {"shape": "One Mg lies on a 4-fold site of Si, with 5 C at 2.03 to 2.28 Å. One C lies 0.63 Å from a 4-fold site of C, with 1 C at 1.24 Å, 2 Si at 1.88 to 1.89 Å and 1 Mg at 2.28 Å. Those two atoms are 2.28 Å apart. Of the host's other atoms, these have drawn apart: Si–C from 1.90 to 2.53 Å and Si–C from 1.88 to 2.50 Å.", "point_group": "C1", "atoms_Å": {"C#1": "0.000 0.000 0.000", "C#2": "-1.056 -0.114 0.638", "Si#3": "-0.450 -0.048 -1.820", "Si#4": "1.244 -1.031 0.984", "Mg#5": "-0.526 1.959 1.031"}, "largest_force_left_eV/Å": 0.005}, "electrons_in_r²SCAN": {"net_spin_μB": 0, "least_gap_within_one_spin_at_the_k_point_eV": 1.83, "energies_of_other_net_spins_above_it_unrelaxed_eV": {"2 μB": 1.87}}, "top_of_the_host's_phonon_bands_in_r²SCAN": "956 cm⁻¹, from the force constants of a perfect cell of 160 sites. Those lack the long-range field of the longest longitudinal optical waves, which may lie higher, or in a gap. Without that field a gap among the optical bands can also close, and a mode in it then isn't listed.", "local_modes": [{"r²SCAN_wavenumber_cm⁻¹": 1959, "degeneracy": 1, "lies": "105% above the host's phonon bands", "motion": "It mainly stretches C#2–C#1.", "shares_of_its_kinetic_energy": {"C#2": 0.55, "C#1": 0.44}, "moves_for_a_longest_of_1": {"C#1": "0.76 0.07 -0.47", "C#2": "-0.85 -0.19 0.49"}, "changes_of_bonds_with_those_moves": {"C#1–C#2": 1.89, "C#1–Si#3": -0.26, "C#1–Si#4": -0.21, "C#1–Mg#5": 0.33}, "direction_of_C#1's_move": "58° from the c axis", "isotopes_in_r²SCAN": [{"change": "¹³C in place of ¹²C at C#1", "wavenumber_cm⁻¹": 1925, "shift_cm⁻¹": -33.4}, {"change": "¹³C in place of ¹²C at C#2", "wavenumber_cm⁻¹": 1917, "shift_cm⁻¹": -42.2}], "by_method_cm⁻¹": {"r²SCAN": 1959, "HSE06": 2041, "PBEsol": 1887, "RPBE": 1892}, "methods'_range_as_%_of_their_mean": 7.9}, {"r²SCAN_wavenumber_cm⁻¹": 701, "degeneracy": 1, "lies": "in the gap between the host's phonon bands, from 627 to 740 cm⁻¹", "motion": "C#1 moves to and fro between Si#3 and Si#4, lengthening one distance as it shortens the other: an asymmetric stretch.", "shares_of_its_kinetic_energy": {"C#1": 0.47, "Si#3": 0.14, "Si#4": 0.09}, "moves_for_a_longest_of_1": {"C#1": "0.52 -0.17 0.84", "C#2": "0.05 -0.03 0.10", "Si#3": "0.00 -0.01 -0.36", "Si#4": "-0.25 0.09 -0.09"}, "changes_of_bonds_with_those_moves": {"C#1–Si#3": 1.28, "C#1–Si#4": -1.13, "C#1–Mg#5": -0.12}, "direction_of_C#1's_move": "33° from the c axis", "isotopes_in_r²SCAN": [{"change": "¹³C in place of ¹²C at C#1", "wavenumber_cm⁻¹": 687, "shift_cm⁻¹": -13.6}], "by_method_cm⁻¹": {"r²SCAN": 701, "HSE06": 682, "PBEsol": 697, "RPBE": 701}, "methods'_range_as_%_of_their_mean": 2.7}], "light_atoms_in_r²SCAN": [{"atom": "C#1", "neighbours_Å": {"C#2": 1.238, "Si#3": 1.875, "Si#4": 1.892, "Mg#5": 2.275}, "principal_axes": [{"axis": "-0.85 -0.05 0.53", "force_constant_eV/Å²": 83.7, "own_wavenumber_cm⁻¹": 1377, "quartiles_cm⁻¹": [540, 820, 1960]}, {"axis": "-0.53 0.17 -0.83", "force_constant_eV/Å²": 19.3, "own_wavenumber_cm⁻¹": 661, "quartiles_cm⁻¹": [560, 700, 740]}, {"axis": "0.05 0.98 0.18", "force_constant_eV/Å²": 7.89, "own_wavenumber_cm⁻¹": 423, "quartiles_cm⁻¹": [260, 350, 560]}]}], "bonds_by_method_Å": {"C#1–C#2": {"r²SCAN": 1.238, "HSE06": 1.23, "PBEsol": 1.253, "RPBE": 1.253}}, "host_crystal": {"primitive_cell_Å": ["3.0779 0.0000 0.0000", "-1.5390 2.6655 0.0000", "0.0000 0.0000 10.0772"], "supercell_matrices": {"96 sites": [[4, 2, 0], [-2, 2, 0], [1, 2, 1]]}}, "run_times": ["r²SCAN relaxation, force constants and local modes, in VASP, in the small cell (97 atoms): 1,417 s on 16 vCPUs (AMD EPYC).", "HSE06 relaxation and displacements, in VASP, in the small cell (97 atoms): 1,048 s on 32 vCPUs (AMD EPYC).", "PBEsol relaxation and displacements, in VASP, in the small cell (97 atoms): 273 s on 16 vCPUs (AMD EPYC).", "RPBE relaxation and displacements, in VASP, in the small cell (97 atoms): 270 s on 16 vCPUs (AMD EPYC).", "r²SCAN single point at another spin, in VASP, in the small cell (97 atoms): 124 s on 16 vCPUs (AMD EPYC)."]}